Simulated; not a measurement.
{"material": "Pm-3m RuAl(110) on I-42d AgInTe₂(110)", "family": "metals on semiconductors and insulators", "design": {"substrate": "AgInTe2", "film": "RuAl", "fit": 1}, "method": "One abrupt interface between two stoichiometric slabs in vacuum, at 0 K, with the film strained to the substrate. Indices are on the axes of each space group's standard setting. Each crystal was relaxed beforehand in r²SCAN+rVV10 in VASP. The learned potential PET-MAD ranked its faces and endings, and with D3 chose the arrangement, and but for magnetic metals and some other magnets set the film's thinning and inner displacements and each slab's far face, which DFT holds as they are. r²SCAN+rVV10 in our DFT code (PAW, 480 eV, dipole correction) relaxed up to 6 Å on each side of the interface, and the same atoms of each slab alone, for up to three pairs of endings. The values are those of the pair with the highest work of separation less the cost of its two cuts, which is the potential's less what the bare slabs gain in DFT. Band edges are those of the unstrained bulk crystals in HSE06, plus any spin–orbit shift from r²SCAN in VASP, lined up by the atoms' potentials in each slab's middle, and followed to the interface along any field there.", "check_against_measurements": {"summary": "The barriers were compared with published measurements on 249 pairs, whatever face was measured and with a pair's two barriers related by its measured gap, and were 0.45 eV off for electrons and 0.53 for holes (root mean square), with the largest misses on wide gaps. Their differences between two substrates under one metal beat predicting none, though for electrons only narrowly without the gaps of over 5 eV, but those between two metals on one substrate didn't: they were 0.44 eV off against 0.38, though 70% of those measured at 0.2 eV or more had the right sign. The works were compared with those of 62 pairs, mostly from liquid drops on ceramics or glass and then raised by 28% (the median by which the solid metals' calculated surface energies exceed their liquids' measured surface tensions), and were 0.76 J/m² too high on average, most of all on nitrides, SiC and diamond, and their differences were worse than predicting none (1.04 against 0.54 J/m²). The dipole is unchecked. Where two metals' barriers were calculated to differ by 0.65 eV or more, the measured difference was typically a third of that, so a ranking of metals is the calculation's, and may not hold in real contacts. The 25 electron barriers that were calculated at 0.6 eV or less, with 1.5 eV or more for holes, were 0.5 eV too low on average. About a fifth of the library was added after this comparison: most of its magnets, ordered alloys and semimetals, every crystal of over 24 atoms, and those with Pr, Nd or a noble gas. Eleven electron barriers with those metals, seven of them Cr's, were then 0.77 eV off, or 0.43 without Cr on BN, which was 2.2 eV too low. Three more were stopped unfinished.", "properties": {"electron barrier": {"bar": "missed, with an error in a change of substrate of 0.63 eV, against a bar of 0.40 and 1.31 for predicting no change", "least_change_taken_as_resolved": "0.65 eV"}, "hole barrier": {"bar": "missed, with an error in a change of substrate of 0.80 eV, against a bar of 0.40 and 1.71 for predicting no change", "least_change_taken_as_resolved": "0.8 eV"}}, "failed": {"a barrier's change between two metals on one substrate": "an error of 0.44 eV, against a bar of 0.40 and 0.38 for predicting no change", "work of separation": "an error in a change of 1.04 J/m², against a bar of 0.45 and 0.54 for predicting no change"}}, "known_limit": "Against measurements of liquid metals on crystals with a gap, this method's works of separation did worse than predicting no change. They are those of ideal, clean faces, and can be many times the measured ones, above all on diamond, SiC and nitrides. Our DFT code often warns that a k-mesh, which is shifted off Γ, lacks the crystal's symmetry. For 107 bulk crystals with that warning, the HSE06 gaps were within 0.1 eV of VASP's. Its effect on the slabs is untested.", "warnings": ["Nothing tests how far the two crystals would react in time, or whether this interface could be grown. Other faces, endings or oxygen contents can give very different values."], "caution": "Some of these results are doubtful; see the notes after them.", "substrate": {"formula": "AgInTe2", "space_group": "I-42d", "lattice_lengths_A": [6.496, 6.496, 12.691], "face": "(110)", "cells_in_the_ending": 1, "outer_planes_before_relaxing": "AgInTe₂, AgInTe₂ at 2.3 Å", "on_the_relaxed_bare_face": "each element's outermost atom lies at a depth of 0.0 Å for Te, 1.1 Å for In and 1.2 Å for Ag", "hse06_gap_eV": 0.8, "r2scan_rvv10_gap_without_spin_orbit_coupling_eV": 0.55, "spin_orbit_coupling_included": true, "bare_ionisation_energy_eV": 5.24, "bare_electron_affinity_eV": 4.44}, "film": {"formula": "RuAl", "space_group": "Pm-3m", "lattice_lengths_A": [2.979, 2.979, 2.979], "face": "(110)", "cells_in_the_ending": 1, "outer_planes_before_relaxing": "RuAl, RuAl at 2.1 Å", "on_the_relaxed_bare_face": "each element's outermost atom lies at a depth of 0.0 Å for Ru and 0.0 Å for Al", "note": "The lattice lengths are the unstrained crystal's, and the bare levels the strained film's.", "bare_work_function_eV": 4.8}, "fit": "9 cells of RuAl(110) on 2 of AgInTe₂(110), with [2-21] along [1-10], in 116.6 Å² and 188 atoms; the film is strained by +2.8% and +0.4% in the plane and −0.8% along its normal", "values": {"electron_barrier_eV": 0.31, "hole_barrier_eV": 0.48, "work_of_separation_J_per_m2": 1.78, "shortest_distance_across_A": 2.55, "interface_dipole_eV": 0.04}, "standard_errors": {}, "definitions": {"electron_barrier_eV": "The substrate's conduction edge less the Fermi level.", "hole_barrier_eV": "The Fermi level less the substrate's valence edge.", "work_of_separation_J_per_m2": "The energy to part the interface into two relaxed slabs, with the film still strained.", "shortest_distance_across_A": "The shortest distance between an atom of the substrate and one of the film.", "interface_dipole_eV": "How far joining raises the film's levels against the substrate's, from where a common vacuum level puts them."}, "search": ["the learned potential PET-MAD, with D3's dispersion, relaxed 32 placings, and has a work of separation of 1.77 J/m² for this one", "AgInTe₂ ends, before relaxing and in one cell of its face, in AgInTe₂, AgInTe₂ at 2.3 Å", "RuAl ends, before relaxing and in one cell of its face, in RuAl, RuAl at 2.1 Å"], "other_endings": [], "bonding": "shortest distance across 2.55 Å (Ru–Te, the film's atom first); contacts within 1.17 times their covalent radii and 0.7 Å of both atoms' shortest: Ru–Te 6.9 per nm² at 2.55–2.69 Å, Ru–In 3.4 per nm² at 2.61–2.72 Å, Ru–Ag 3.4 per nm² at 2.71–2.82 Å, Al–Ag 1.7 per nm² at 2.79–2.82 Å, Al–Te 2.6 per nm² at 2.84–2.96 Å, Al–In 1.7 per nm² at 2.86–2.95 Å", "structure": {"cell_A": [[5.388, 7.442, 0.0], [-10.28, 7.442, 0.0], [0.0, 0.0, 48.0]], "symbols": "Te Ag In Te Te Ag In Te Te Ag In Te Te Ag In Te Te Ag In Te Te Ag In Te Te Ag In Te Te Ag In Te Te Ag In Te Te Ag In Te Te Ag In Te Te Ag In Te Te Ag In Te Te Ag In Te Te Ag In Te Te Ag In Te Te Ag In Te Te Ag In Te Te Ag In Te Te Ag In Te Ru Al Ru Al Ru Al Ru Al Ru Al Ru Al Ru Al Ru Al Ru Al Ru Al Ru Al Ru Al Ru Al Ru Al Ru Al Ru Al Ru Al Ru Al Ru Al Ru Al Ru Al Ru Al Ru Al Ru Al Ru Al Ru Al Ru Al Ru Al Ru Al Ru Al Ru Al Ru Al Ru Al Ru Al Ru Al Ru Al Ru Al Ru Al Ru Al Ru Al Ru Al Ru Al Ru Al Ru Al Ru Al Ru Al Ru Al Ru Al Ru Al Ru Al Ru Al Ru Al Ru Al Ru Al", "substrate_atoms": 80, "positions_from_the_learned_potential_A": [[-6.42, 10.29, 7.58], [0.92, 7.6, 8.33], [-1.62, 4.16, 8.28], [-1.25, 6.55, 7.08], [2.86, 6.51, 9.91], [-4.61, 14.59, 9.6], [2.59, 3.72, 9.9], [0.02, 2.61, 9.91], [-1.17, 6.5, 12.14], [-1.22, 3.72, 12.16], [-6.36, 7.44, 12.16], [-6.29, 10.25, 12.18], [0.07, 2.81, 14.43], [2.69, 3.72, 14.45], [-10.28, 7.44, 14.45], [2.74, 6.5, 14.47], [-6.31, 10.22, 16.73], [-6.36, 7.44, 16.75], [-1.22, 3.72, 16.75], [-1.15, 6.53, 16.77], [2.77, 6.53, 19.03], [-4.89, 14.88, 19.05], [2.69, 3.72, 19.05], [0.05, 2.77, 19.07], [-1.17, 6.5, 21.32], [-1.22, 3.72, 21.34], [-6.36, 7.44, 21.34], [-6.29, 10.25, 21.36], [0.07, 2.81, 23.62], [2.69, 3.72, 23.64], [-4.89, 14.88, 23.64], [2.74, 6.5, 23.66], [-6.38, 10.28, 25.94], [-6.58, 7.57, 25.69], [-1.24, 3.49, 26.03], [-1.01, 6.32, 25.76], [3.52, 6.55, 28.37], [-9.02, 8.29, 28.25], [-5.26, 11.01, 28.37], [0.54, 3.9, 28.32], [1.42, 10.29, 7.58], [-6.92, 7.6, 8.33], [-4.07, 11.6, 8.28], [-3.69, 13.99, 7.08], [-4.97, 6.51, 9.91], [-2.17, 7.15, 9.6], [0.14, 11.16, 9.9], [-2.43, 10.05, 9.91], [-3.62, 13.94, 12.14], [-3.67, 11.16, 12.16], [1.47, 7.44, 12.16], [-3.84, 2.81, 12.18], [-2.37, 10.25, 14.43], [0.25, 11.16, 14.45], [-2.45, 7.44, 14.45], [-5.09, 6.5, 14.47], [1.52, 10.22, 16.73], [1.47, 7.44, 16.75], [-3.67, 11.16, 16.75], [-8.98, 6.53, 16.77], [-5.07, 6.53, 19.03], [-2.45, 7.44, 19.05], [0.25, 11.16, 19.05], [-2.4, 10.22, 19.07], [-3.62, 13.94, 21.32], [-3.67, 11.16, 21.34], [1.47, 7.44, 21.34], [-3.84, 2.81, 21.36], [-2.37, 10.25, 23.62], [0.25, 11.16, 23.64], [-2.45, 7.44, 23.64], [-5.09, 6.5, 23.66], [1.46, 10.04, 25.93], [1.64, 7.22, 26.17], [-3.53, 11.04, 26.03], [-3.75, 13.99, 26.01], [-6.18, 6.67, 28.42], [-1.87, 6.16, 28.31], [0.39, 10.85, 28.4], [-2.58, 9.09, 28.37], [-2.2, 11.25, 40.92], [-4.82, 11.25, 40.9], [-3.97, 10.01, 38.85], [-3.05, 12.49, 38.88], [-2.2, 11.26, 36.8], [-4.81, 11.26, 36.78], [-3.97, 10.02, 34.71], [-3.05, 12.5, 34.71], [-2.2, 11.27, 32.64], [-4.82, 11.26, 32.61], [-3.95, 10.02, 30.45], [-3.07, 12.49, 30.6], [-3.89, 13.73, 40.92], [3.78, 6.29, 40.9], [-5.66, 12.49, 38.85], [-10.12, 7.53, 38.88], [-3.89, 13.74, 36.8], [3.78, 6.29, 36.78], [-5.66, 12.5, 34.71], [-10.11, 7.53, 34.72], [-3.9, 13.73, 32.63], [3.77, 6.31, 32.61], [-5.72, 12.58, 30.4], [-10.11, 7.56, 30.61], [-5.74, 8.77, 40.92], [-8.35, 8.77, 40.9], [-7.51, 7.53, 38.85], [-6.58, 10.01, 38.88], [-5.74, 8.78, 36.8], [-8.35, 8.77, 36.78], [-7.5, 7.53, 34.71], [-6.58, 10.01, 34.72], [-5.74, 8.77, 32.65], [-8.35, 8.77, 32.65], [-7.5, 7.51, 30.48], [-6.62, 9.98, 30.66], [-0.68, 1.33, 40.92], [2.09, 8.77, 40.9], [2.94, 7.53, 38.85], [-1.53, 2.57, 38.88], [-0.68, 1.33, 36.8], [2.09, 8.77, 36.78], [2.95, 7.52, 34.73], [-1.52, 2.58, 34.72], [-0.68, 1.33, 32.66], [2.09, 8.77, 32.75], [2.86, 7.62, 30.54], [-1.49, 2.57, 30.61], [-7.43, 11.25, 40.92], [0.24, 3.81, 40.9], [1.09, 2.57, 38.85], [2.01, 5.05, 38.88], [-7.42, 11.26, 36.8], [0.24, 3.81, 36.78], [1.09, 2.58, 34.71], [2.01, 5.05, 34.72], [-7.43, 11.26, 32.65], [0.25, 3.8, 32.59], [1.1, 2.54, 30.45], [2.01, 5.06, 30.66], [-2.37, 3.81, 40.92], [-4.98, 3.81, 40.9], [1.25, 10.01, 38.85], [-3.21, 5.05, 38.88], [-2.37, 3.81, 36.8], [-4.98, 3.81, 36.78], [1.25, 10.03, 34.73], [-3.21, 5.06, 34.72], [-2.35, 3.83, 32.65], [-4.97, 3.82, 32.64], [1.34, 9.93, 30.66], [-3.18, 5.05, 30.58], [1.17, 6.29, 40.92], [-1.45, 6.29, 40.9], [-0.6, 5.05, 38.85], [0.32, 7.53, 38.88], [1.17, 6.29, 36.8], [-1.44, 6.29, 36.78], [-0.59, 5.05, 34.71], [0.33, 7.53, 34.73], [1.16, 6.29, 32.66], [-1.44, 6.29, 32.64], [-0.58, 5.01, 30.44], [0.28, 7.49, 30.59], [-4.05, 6.29, 40.92], [-6.67, 6.29, 40.9], [-5.82, 5.05, 38.85], [-4.9, 7.53, 38.88], [-4.05, 6.29, 36.8], [-6.66, 6.29, 36.78], [-5.82, 5.06, 34.71], [-4.89, 7.53, 34.71], [-4.05, 6.28, 32.63], [-6.66, 6.29, 32.59], [-5.79, 5.03, 30.39], [-4.84, 7.58, 30.64], [-0.52, 8.77, 40.92], [-3.13, 8.77, 40.9], [-2.29, 7.53, 38.85], [-1.36, 10.01, 38.88], [-0.52, 8.78, 36.8], [-3.13, 8.77, 36.78], [-2.29, 7.53, 34.71], [-1.37, 10.02, 34.72], [-0.52, 8.77, 32.67], [-3.13, 8.79, 32.63], [-2.28, 7.56, 30.55], [-1.3, 10.04, 30.67]], "relaxed_positions_A": [[-6.42, 10.29, 7.58], [0.92, 7.6, 8.33], [-1.62, 4.16, 8.28], [-1.25, 6.55, 7.08], [2.86, 6.51, 9.91], [-4.61, 14.59, 9.6], [2.59, 3.72, 9.9], [0.02, 2.61, 9.91], [-1.17, 6.5, 12.14], [-1.22, 3.72, 12.16], [-6.36, 7.44, 12.16], [-6.29, 10.25, 12.18], [0.07, 2.81, 14.43], [2.69, 3.72, 14.45], [-10.28, 7.44, 14.45], [2.74, 6.5, 14.47], [-6.31, 10.22, 16.73], [-6.36, 7.44, 16.75], [-1.22, 3.72, 16.75], [-1.15, 6.53, 16.77], [2.77, 6.53, 19.03], [-4.89, 14.88, 19.05], [2.69, 3.72, 19.05], [0.05, 2.77, 19.07], [-1.17, 6.5, 21.32], [-1.22, 3.72, 21.34], [-6.36, 7.44, 21.34], [-6.29, 10.25, 21.36], [0.07, 2.81, 23.62], [2.69, 3.72, 23.64], [-4.89, 14.88, 23.64], [2.74, 6.5, 23.66], [-6.16, 10.36, 25.89], [-6.57, 7.68, 25.67], [-1.21, 3.52, 26.05], [-1.0, 6.37, 25.78], [3.44, 6.5, 28.39], [-8.94, 8.36, 28.21], [-5.26, 11.01, 28.4], [0.58, 3.93, 28.33], [1.42, 10.29, 7.58], [-6.92, 7.6, 8.33], [-4.07, 11.6, 8.28], [-3.69, 13.99, 7.08], [-4.97, 6.51, 9.91], [-2.17, 7.15, 9.6], [0.14, 11.16, 9.9], [-2.43, 10.05, 9.91], [-3.62, 13.94, 12.14], [-3.67, 11.16, 12.16], [1.47, 7.44, 12.16], [-3.84, 2.81, 12.18], [-2.37, 10.25, 14.43], [0.25, 11.16, 14.45], [-2.45, 7.44, 14.45], [-5.09, 6.5, 14.47], [1.52, 10.22, 16.73], [1.47, 7.44, 16.75], [-3.67, 11.16, 16.75], [-8.98, 6.53, 16.77], [-5.07, 6.53, 19.03], [-2.45, 7.44, 19.05], [0.25, 11.16, 19.05], [-2.4, 10.22, 19.07], [-3.62, 13.94, 21.32], [-3.67, 11.16, 21.34], [1.47, 7.44, 21.34], [-3.84, 2.81, 21.36], [-2.37, 10.25, 23.62], [0.25, 11.16, 23.64], [-2.45, 7.44, 23.64], [-5.09, 6.5, 23.66], [1.46, 10.11, 25.96], [1.65, 7.31, 26.12], [-3.23, 11.15, 26.15], [-3.73, 14.09, 26.0], [-6.3, 6.51, 28.39], [-2.0, 6.05, 28.29], [0.4, 10.82, 28.44], [-2.67, 8.98, 28.4], [-2.21, 11.24, 40.95], [-4.82, 11.24, 40.93], [-3.98, 10.0, 38.87], [-3.05, 12.48, 38.91], [-2.21, 11.24, 36.83], [-4.82, 11.24, 36.81], [-3.98, 10.01, 34.72], [-3.06, 12.49, 34.73], [-2.22, 11.25, 32.66], [-4.84, 11.26, 32.61], [-3.97, 9.97, 30.48], [-3.09, 12.46, 30.62], [-3.9, 13.72, 40.95], [3.77, 6.28, 40.93], [-5.66, 12.48, 38.87], [-10.13, 7.52, 38.91], [-3.89, 13.72, 36.83], [3.77, 6.28, 36.81], [-5.66, 12.49, 34.72], [-10.11, 7.53, 34.73], [-3.9, 13.72, 32.64], [3.77, 6.32, 32.62], [-5.72, 12.59, 30.43], [-10.13, 7.56, 30.61], [-5.75, 8.76, 40.95], [-8.36, 8.76, 40.93], [-7.51, 7.52, 38.87], [-6.59, 10.0, 38.91], [-5.74, 8.76, 36.83], [-8.36, 8.76, 36.81], [-7.5, 7.51, 34.73], [-6.59, 10.01, 34.74], [-5.75, 8.75, 32.68], [-8.36, 8.77, 32.67], [-7.51, 7.5, 30.49], [-6.61, 9.97, 30.69], [-0.69, 1.32, 40.95], [2.09, 8.76, 40.93], [2.93, 7.52, 38.87], [-1.53, 2.56, 38.91], [-0.69, 1.32, 36.83], [2.09, 8.76, 36.81], [2.95, 7.5, 34.76], [-1.53, 2.56, 34.74], [-0.69, 1.33, 32.66], [2.09, 8.76, 32.81], [2.81, 7.69, 30.55], [-1.46, 2.6, 30.62], [-7.43, 11.24, 40.95], [0.23, 3.8, 40.93], [1.08, 2.56, 38.87], [2.0, 5.04, 38.91], [-7.43, 11.24, 36.83], [0.24, 3.8, 36.81], [1.08, 2.57, 34.73], [2.0, 5.04, 34.74], [-7.43, 11.26, 32.66], [0.24, 3.8, 32.61], [1.12, 2.54, 30.48], [1.99, 5.07, 30.67], [-2.38, 3.8, 40.95], [-4.99, 3.8, 40.93], [1.24, 10.0, 38.87], [-3.22, 5.04, 38.91], [-2.37, 3.8, 36.83], [-4.98, 3.8, 36.81], [1.23, 10.02, 34.76], [-3.21, 5.05, 34.74], [-2.37, 3.8, 32.67], [-4.98, 3.79, 32.65], [1.35, 9.84, 30.65], [-3.21, 4.98, 30.6], [1.16, 6.28, 40.95], [-1.45, 6.28, 40.93], [-0.61, 5.04, 38.87], [0.32, 7.52, 38.91], [1.16, 6.28, 36.83], [-1.45, 6.28, 36.81], [-0.6, 5.03, 34.73], [0.33, 7.52, 34.75], [1.16, 6.29, 32.67], [-1.44, 6.25, 32.67], [-0.6, 5.02, 30.45], [0.24, 7.45, 30.6], [-4.06, 6.28, 40.95], [-6.67, 6.28, 40.93], [-5.83, 5.04, 38.87], [-4.9, 7.52, 38.91], [-4.06, 6.28, 36.83], [-6.67, 6.28, 36.81], [-5.83, 5.05, 34.73], [-4.89, 7.52, 34.74], [-4.06, 6.25, 32.65], [-6.68, 6.27, 32.6], [-5.83, 5.02, 30.44], [-4.88, 7.54, 30.66], [-0.52, 8.76, 40.95], [-3.14, 8.76, 40.93], [-2.29, 7.52, 38.87], [-1.37, 10.0, 38.91], [-0.52, 8.76, 36.83], [-3.13, 8.76, 36.81], [-2.29, 7.53, 34.73], [-1.37, 10.01, 34.74], [-0.53, 8.74, 32.68], [-3.14, 8.76, 32.64], [-2.3, 7.49, 30.58], [-1.32, 10.0, 30.68]], "largest_force_eV_per_A": 0.06}, "notes_on_the_results": {"warnings": ["The joined cell has rearranged, moving an atom of In in AgInTe₂ by 2.3 Å, and another search could end elsewhere."]}, "run_times": ["structure search with the learned potential PET-MAD and D3 (188 atoms): 402 s on 16 vCPUs (AMD EPYC).", "r²SCAN+rVV10 potentials and edges of a bulk crystal in our DFT code (8 atoms): 6 s on 16 vCPUs (AMD EPYC).", "HSE06 band edges of a bulk crystal in our DFT code (8 atoms): 16 s on 16 vCPUs (AMD EPYC).", "r²SCAN+rVV10 relaxation of a slab in our DFT code, 3 runs (80 to 188 atoms): 64 to 991 s each on 16 vCPUs (AMD EPYC).", "r²SCAN+rVV10 single point of a slab in our DFT code (188 atoms): 525 s on 60 vCPUs (Intel Xeon).", "r²SCAN+rVV10 single point of a slab in our DFT code, 2 runs (80 to 108 atoms): 56 to 185 s each on 16 vCPUs (AMD EPYC)."]}